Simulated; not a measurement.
{"property": "local vibrational modes of a defect", "host": "wurtzite ZnO", "formula": "ZnO", "defect": "N on a site of O paired with Si on a site of Zn", "symbol": "N_O–Si_Zn", "charge": "+1", "space_group_of_the_host": "P6_3mc", "series": ["Local modes of N on a site of O paired with another defect, in wurtzite ZnO", "Local modes of N_O–Si_Zn in wurtzite ZnO, by charge", "Local modes of N_O–Si_Zn(+1) across hosts"], "method": "Every value is calculated by DFT, and not measured, in the plane-wave PAW program VASP 6.6.1, and is in the meta-GGA r²SCAN unless it's under another method's name. The cell has 72 sites, on the lattice of r²SCAN in our DFT code, with one mean-value k-point, a cutoff of 500 eV and the PAW files N_GW_new, O_GW_new, Si and Zn_GW. Its charge has a uniform background, and its forces no correction for that. Each run began with a rough one in PBEsol, from neutral atoms, whose mismatch in charge can set off a BRMIX warning there. The form and spin that it starts from were the lowest at this charge in HSE06, in a search of many sites, shapes and spins in our DFT code, on an earlier build, in which this charge is stable for some Fermi levels. That leaves out states whose carrier spreads into the host's bands. Such a search misses a lower form in about 4% of cases. r²SCAN relaxed that start, and moved each light atom (Si#2 and N#1) by ±0.02 Å along three axes. The other force constants began as the perfect supercell's in r²SCAN, with guessed springs for new bonds. Those that a local mode needs were then calculated, by further moves along it, until at least 95% of it lay along calculated moves. That analysis is by our own code. To compare methods, the screened hybrid HSE06 and the GGAs PBEsol and RPBE were each set to relax the defect in that cell, and to move it there along the highest of those modes, up to three (only the highest of a degenerate set), allowing for a small change in their shape. All keep that one lattice. Each method's own would change its values. There is no dispersion term, spin–orbit coupling, temperature or zero-point expansion of the lattice.", "lab_check": "For modes of heavier atoms, r²SCAN passed a check against 45 measured lines in semiconductors, with none in an oxide. It found no mode for one. Its harmonic values of the rest were 2.0% off on average and 9% at worst, and its changes between defects in one host were 8% off, with the right sign in 269 of the 270 that were over 3%. HSE06 was about 2% off, and PBEsol and RPBE 3 to 4% too low. Over both H and heavier atoms, 45 isotope shifts were 4.6% off. Most of the measured lines were read in abstracts, reviews and tables, and no mode in a gap of the host's bands was among them.", "known_error": "In 95 defects in oxides, nitrides and other crystals with wide gaps, a cell of about twice this size changed local modes by 0.5% on average and 2.6% at most, but for one that relaxed otherwise. A 2×2×2 k-mesh changed those of about 120 defects by 0.2% on average and 3% at most. Harder PAW files at 950 eV changed 115 defects' modes by 0.5% on average and 7% at most. Moving every atom changed three defects' by at most 0.2%. A mode near a band's edge can count as local in one cell and not in another, and one can be missed if it's weakly localised, above all in a gap, or if it lies mostly on a displaced neighbour. Under 1,000 cm⁻¹ HSE06's values, which come from its forces, are now and then rough. ", "definitions": "A local mode here lies outside the perfect crystal's phonon bands (over 1% above their top, or in a gap and 2.5% clear of them), and has at least 30% of its kinetic energy on the light atoms and their neighbours. The defect's other atoms may have modes of their own, which are given apart, and only where they were calculated and lie over 2% above the bands. The point group is that of the atoms within about 3 Å of the defect, to 0.05 Å. Modes that it makes degenerate are given as one, at their mean, since the cell's shape and its k-points can split them, and can lower the point group too. Wavenumbers are harmonic unless they're called anharmonic, and are for each element's commonest isotope. Whether a mode shows in infrared absorption or Raman scattering isn't calculated. A light atom's force constants and own wavenumbers are with every other atom held, along its three principal axes, and aren't lines of a spectrum. Its quartiles are those of the wavenumbers among which its kinetic energy along that axis is shared once all atoms move. Inside the host's bands these are rough, since they rest mostly on the perfect crystal's force constants, and are no sharp lines. A small v is a vacancy.", "structure_in_r²SCAN": {"shape": "One N lies on a 4-fold site of O, with 1 Si at 1.69 Å and 3 Zn at 1.98 to 1.99 Å. One Si lies on a 4-fold site of Zn, with 1 N at 1.69 Å and 3 O at 1.69 Å. Those two atoms are 1.69 Å apart.", "point_group": "Cs", "atoms_Å": {"N#1": "0.000 0.000 0.000", "Si#2": "-1.390 0.794 0.543", "O#3": "-2.808 0.042 0.024", "O#4": "-1.447 2.399 0.023", "O#5": "-1.449 0.828 2.232", "Zn#6": "0.179 -1.906 0.522", "Zn#7": "1.739 0.806 0.523", "Zn#8": "0.192 -0.114 -1.975"}, "largest_force_left_eV/Å": 0.004}, "electrons_in_r²SCAN": {"net_spin_μB": 0, "least_gap_within_one_spin_at_the_k_point_eV": 2.28, "energies_of_other_net_spins_above_it_unrelaxed_eV": {"2 μB": 2.28}}, "top_of_the_host's_phonon_bands_in_r²SCAN": "584 cm⁻¹, from the force constants of a perfect cell of 140 sites. Those lack the long-range field of the longest longitudinal optical waves, which may lie higher, or in a gap. Without that field a gap among the optical bands can also close, and a mode in it then isn't listed.", "local_modes": [{"r²SCAN_wavenumber_cm⁻¹": 925, "degeneracy": 1, "lies": "58% above the host's phonon bands", "motion": "It's shared by N#1 and Si#2.", "shares_of_its_kinetic_energy": {"N#1": 0.68, "Si#2": 0.31}, "moves_for_a_longest_of_1": {"N#1": "0.82 -0.47 -0.32", "Si#2": "-0.40 0.22 0.15"}, "changes_of_bonds_with_those_moves": {"Si#2–O#3": -0.22, "Si#2–O#4": -0.21, "Si#2–O#5": -0.19, "N#1–Si#2": 1.48, "N#1–Zn#6": -0.45, "N#1–Zn#7": -0.45, "N#1–Zn#8": -0.44}, "direction_of_N#1's_move": "71° from the c axis", "isotopes_in_r²SCAN": [{"change": "³⁰Si in place of ²⁸Si at Si#2", "wavenumber_cm⁻¹": 915, "shift_cm⁻¹": -9.4}, {"change": "¹⁵N in place of ¹⁴N at N#1", "wavenumber_cm⁻¹": 904, "shift_cm⁻¹": -20.7}], "by_method_cm⁻¹": {"r²SCAN": 925, "HSE06": 942, "PBEsol": 899, "RPBE": 929}, "methods'_range_as_%_of_their_mean": 4.7}, {"r²SCAN_wavenumber_cm⁻¹": 770, "degeneracy": 1, "lies": "32% above the host's phonon bands", "shares_of_its_kinetic_energy": {"Si#2": 0.43, "O#3": 0.29, "O#4": 0.23}, "moves_for_a_longest_of_1": {"N#1": "-0.02 -0.06 -0.01", "Si#2": "0.48 0.79 0.06", "O#3": "-0.85 -0.45 -0.28", "O#4": "0.03 -0.86 0.25", "O#5": "-0.04 -0.07 -0.07"}, "changes_of_bonds_with_those_moves": {"Si#2–O#3": 1.77, "Si#2–O#4": -1.61, "Si#2–O#5": -0.13}, "direction_of_Si#2's_move": "86° from the c axis", "isotopes_in_r²SCAN": [{"change": "³⁰Si in place of ²⁸Si at Si#2", "wavenumber_cm⁻¹": 759, "shift_cm⁻¹": -11.0}], "by_method_cm⁻¹": {"r²SCAN": 770, "HSE06": 784, "PBEsol": 746, "RPBE": 768}, "methods'_range_as_%_of_their_mean": 4.9}, {"r²SCAN_wavenumber_cm⁻¹": 765, "degeneracy": 1, "lies": "31% above the host's phonon bands", "motion": "It mainly stretches O#5–Si#2.", "shares_of_its_kinetic_energy": {"Si#2": 0.43, "O#5": 0.33, "O#4": 0.12, "O#3": 0.08}, "moves_for_a_longest_of_1": {"N#1": "-0.02 0.01 0.07", "Si#2": "-0.22 0.20 -0.81", "O#3": "0.41 0.18 0.19", "O#4": "0.06 -0.57 0.23", "O#5": "-0.05 0.03 1.00"}, "changes_of_bonds_with_those_moves": {"Si#2–O#3": -0.83, "Si#2–O#4": -1.06, "Si#2–O#5": 1.79}, "direction_of_Si#2's_move": "20° from the c axis", "isotopes_in_r²SCAN": [{"change": "³⁰Si in place of ²⁸Si at Si#2", "wavenumber_cm⁻¹": 754, "shift_cm⁻¹": -10.8}, {"change": "¹⁸O in place of ¹⁶O at O#5", "wavenumber_cm⁻¹": 759, "shift_cm⁻¹": -6.1}], "by_method_cm⁻¹": {"r²SCAN": 765, "HSE06": 777, "PBEsol": 741, "RPBE": 761}, "methods'_range_as_%_of_their_mean": 4.7}, {"r²SCAN_wavenumber_cm⁻¹": 750, "degeneracy": 1, "lies": "28% above the host's phonon bands", "shares_of_its_kinetic_energy": {"O#5": 0.3, "O#4": 0.27, "O#3": 0.25, "Si#2": 0.09, "N#1": 0.07}, "moves_for_a_longest_of_1": {"N#1": "0.42 -0.26 -0.17", "Si#2": "0.33 -0.20 -0.17", "O#3": "-0.81 -0.37 -0.26", "O#4": "-0.09 0.91 -0.26", "O#5": "-0.09 0.05 0.99"}, "changes_of_bonds_with_those_moves": {"Si#2–O#3": 1.06, "Si#2–O#4": 1.1, "Si#2–O#5": 1.18, "N#1–Zn#6": -0.28, "N#1–Zn#7": -0.26, "N#1–Zn#8": -0.26}, "isotopes_in_r²SCAN": [{"change": "³⁰Si in place of ²⁸Si at Si#2", "wavenumber_cm⁻¹": 747, "shift_cm⁻¹": -2.5}, {"change": "¹⁵N in place of ¹⁴N at N#1", "wavenumber_cm⁻¹": 748, "shift_cm⁻¹": -2.0}]}, {"r²SCAN_wavenumber_cm⁻¹": 593, "degeneracy": 1, "lies": "2% above the host's phonon bands, but so near them that the longest longitudinal optical waves, which the cell lacks, may reach it", "shares_of_its_kinetic_energy": {"N#1": 0.61, "O#4": 0.07, "O#5": 0.04, "O#3": 0.03, "Si#2": 0.03}, "moves_for_a_longest_of_1": {"N#1": "0.20 0.77 -0.60", "Si#2": "-0.03 -0.11 0.09", "O#3": "-0.11 0.10 -0.14", "O#4": "0.17 -0.26 -0.06", "O#5": "-0.03 0.19 0.16", "Zn#6": "0.00 -0.07 0.02"}, "changes_of_bonds_with_those_moves": {"Si#2–O#4": -0.1, "N#1–Zn#6": 0.96, "N#1–Zn#7": -0.35, "N#1–Zn#8": -0.62}, "direction_of_N#1's_move": "53° from the c axis", "isotopes_in_r²SCAN": [{"change": "³⁰Si in place of ²⁸Si at Si#2", "wavenumber_cm⁻¹": 593, "shift_cm⁻¹": -0.5}, {"change": "¹⁵N in place of ¹⁴N at N#1", "no_value": "It then mixes with other modes, or no longer counts as local."}]}, {"r²SCAN_wavenumber_cm⁻¹": 591, "degeneracy": 1, "lies": "1% above the host's phonon bands, but so near them that the longest longitudinal optical waves, which the cell lacks, may reach it", "shares_of_its_kinetic_energy": {"N#1": 0.61, "O#3": 0.07, "O#5": 0.05, "Si#2": 0.03, "O#4": 0.03}, "moves_for_a_longest_of_1": {"N#1": "-0.54 -0.44 -0.72", "Si#2": "0.08 0.07 0.11", "O#3": "0.30 0.02 -0.08", "O#4": "-0.13 -0.01 -0.15", "O#5": "-0.20 -0.03 0.18", "Zn#7": "0.06 0.03 0.02", "Zn#8": "0.00 0.01 0.05"}, "changes_of_bonds_with_those_moves": {"Si#2–O#3": -0.11, "N#1–Zn#6": -0.2, "N#1–Zn#7": 0.91, "N#1–Zn#8": -0.74}, "direction_of_N#1's_move": "44° from the c axis", "isotopes_in_r²SCAN": [{"change": "³⁰Si in place of ²⁸Si at Si#2", "wavenumber_cm⁻¹": 591, "shift_cm⁻¹": -0.6}, {"change": "¹⁵N in place of ¹⁴N at N#1", "no_value": "It then mixes with other modes, or no longer counts as local."}]}, {"r²SCAN_wavenumber_cm⁻¹": 369, "degeneracy": 1, "lies": "in the gap between the host's phonon bands, from 269 to 379 cm⁻¹", "shares_of_its_kinetic_energy": {"O#4": 0.4, "O#3": 0.28, "N#1": 0.07, "Si#2": 0.05, "Zn#6": 0.02}, "moves_for_a_longest_of_1": {"N#1": "0.19 0.40 -0.03", "Si#2": "0.10 0.24 -0.01", "O#3": "0.59 -0.40 -0.45", "O#4": "-0.81 0.35 0.47", "O#5": "0.15 0.08 0.00", "Zn#6": "0.00 -0.12 0.03", "Zn#7": "-0.08 -0.04 -0.02"}, "changes_of_bonds_with_those_moves": {"N#1–Zn#6": 0.5, "N#1–Zn#7": -0.42}, "isotopes_in_r²SCAN": [{"change": "³⁰Si in place of ²⁸Si at Si#2", "wavenumber_cm⁻¹": 369, "shift_cm⁻¹": -0.6}, {"change": "¹⁵N in place of ¹⁴N at N#1", "wavenumber_cm⁻¹": 368, "shift_cm⁻¹": -1.0}]}, {"r²SCAN_wavenumber_cm⁻¹": 359, "degeneracy": 1, "lies": "in the gap between the host's phonon bands, from 269 to 379 cm⁻¹", "shares_of_its_kinetic_energy": {"O#5": 0.45, "O#3": 0.18, "O#4": 0.09, "N#1": 0.06, "Si#2": 0.05, "Zn#8": 0.02}, "moves_for_a_longest_of_1": {"N#1": "0.16 -0.03 0.37", "Si#2": "0.11 -0.02 0.22", "O#3": "0.44 -0.45 -0.08", "O#4": "0.43 -0.09 -0.03", "O#5": "-0.84 0.52 0.15", "Zn#6": "-0.01 0.04 -0.03", "Zn#7": "-0.06 -0.03 -0.03", "Zn#8": "0.02 -0.01 -0.11"}, "changes_of_bonds_with_those_moves": {"N#1–Zn#6": -0.19, "N#1–Zn#7": -0.3, "N#1–Zn#8": 0.46}, "isotopes_in_r²SCAN": [{"change": "³⁰Si in place of ²⁸Si at Si#2", "wavenumber_cm⁻¹": 358, "shift_cm⁻¹": -0.6}, {"change": "¹⁵N in place of ¹⁴N at N#1", "wavenumber_cm⁻¹": 358, "shift_cm⁻¹": -0.9}, {"change": "¹⁸O in place of ¹⁶O at O#5", "wavenumber_cm⁻¹": 350, "shift_cm⁻¹": -9.1}]}, {"r²SCAN_wavenumber_cm⁻¹": 318, "degeneracy": 1, "lies": "in the gap between the host's phonon bands, from 269 to 379 cm⁻¹", "motion": "It's mostly a motion of other atoms, with under a tenth of its kinetic energy on Si#2 and N#1.", "shares_of_its_kinetic_energy": {"O#5": 0.34, "O#4": 0.27, "O#3": 0.26}, "moves_for_a_longest_of_1": {"Si#2": "0.08 0.14 -0.01", "O#3": "0.06 -0.35 0.79", "O#4": "-0.37 -0.12 -0.79", "O#5": "0.52 0.85 -0.01"}}, {"r²SCAN_wavenumber_cm⁻¹": 301, "degeneracy": 1, "lies": "in the gap between the host's phonon bands, from 269 to 379 cm⁻¹", "shares_of_its_kinetic_energy": {"Si#2": 0.17, "O#3": 0.14, "O#5": 0.13, "O#4": 0.1, "Zn#8": 0.09, "Zn#7": 0.08, "Zn#6": 0.07, "N#1": 0.06}, "moves_for_a_longest_of_1": {"N#1": "-0.60 0.31 0.25", "Si#2": "-0.70 0.39 0.32", "O#3": "-0.79 0.48 0.39", "O#4": "-0.68 0.40 0.32", "O#5": "-0.80 0.47 0.33", "Zn#6": "0.08 -0.36 0.05", "Zn#7": "0.37 0.11 0.06", "Zn#8": "0.11 -0.06 -0.38"}, "changes_of_bonds_with_those_moves": {"N#1–Si#2": 0.14, "N#1–Zn#6": 0.65, "N#1–Zn#7": 0.72, "N#1–Zn#8": 0.72}, "isotopes_in_r²SCAN": [{"change": "³⁰Si in place of ²⁸Si at Si#2", "wavenumber_cm⁻¹": 299, "shift_cm⁻¹": -1.9}, {"change": "¹⁵N in place of ¹⁴N at N#1", "wavenumber_cm⁻¹": 300, "shift_cm⁻¹": -0.7}]}], "light_atoms_in_r²SCAN": [{"atom": "Si#2", "neighbours_Å": {"O#3": 1.688, "O#4": 1.688, "O#5": 1.69, "N#1": 1.69}, "principal_axes": [{"axis": "-0.83 0.47 0.29", "force_constant_eV/Å²": 41.3, "own_wavenumber_cm⁻¹": 634, "quartiles_cm⁻¹": [300, 500, 920]}, {"axis": "0.49 0.87 0.02", "force_constant_eV/Å²": 33.8, "own_wavenumber_cm⁻¹": 573, "quartiles_cm⁻¹": [280, 490, 770]}, {"axis": "0.24 -0.16 0.96", "force_constant_eV/Å²": 33.2, "own_wavenumber_cm⁻¹": 568, "quartiles_cm⁻¹": [270, 500, 770]}]}, {"atom": "N#1", "neighbours_Å": {"Si#2": 1.69, "Zn#6": 1.984, "Zn#7": 1.987, "Zn#8": 1.988}, "principal_axes": [{"axis": "-0.82 0.48 0.32", "force_constant_eV/Å²": 33.7, "own_wavenumber_cm⁻¹": 809, "quartiles_cm⁻¹": [560, 920, 920]}, {"axis": "-0.40 -0.87 0.28", "force_constant_eV/Å²": 14.6, "own_wavenumber_cm⁻¹": 533, "quartiles_cm⁻¹": [480, 590, 590]}, {"axis": "0.42 0.10 0.90", "force_constant_eV/Å²": 14.4, "own_wavenumber_cm⁻¹": 528, "quartiles_cm⁻¹": [470, 590, 590]}]}], "bonds_by_method_Å": {"mean from Si#2 to O#3, O#4 and O#5": {"r²SCAN": 1.689, "HSE06": 1.685, "PBEsol": 1.7, "RPBE": 1.693}, "N#1–Si#2": {"r²SCAN": 1.69, "HSE06": 1.686, "PBEsol": 1.702, "RPBE": 1.691}}, "host_crystal": {"primitive_cell_Å": ["3.2354 0.0000 0.0000", "-1.6177 2.8020 0.0000", "0.0000 0.0000 5.2115"], "supercell_matrices": {"72 sites": [[-1, -3, -1], [1, 3, -1], [3, 0, -1]]}}, "run_times": ["r²SCAN relaxation, force constants and local modes, in VASP, in the small cell (72 atoms): 14,996 s on 16 vCPUs (Intel Xeon).", "HSE06 relaxation and displacements, in VASP, in the small cell (72 atoms): 4,045 s on 32 vCPUs (Intel Xeon).", "PBEsol relaxation and displacements, in VASP, in the small cell (72 atoms): 1,032 s on 16 vCPUs (AMD EPYC).", "RPBE relaxation and displacements, in VASP, in the small cell (72 atoms): 945 s on 16 vCPUs (AMD EPYC).", "r²SCAN single point at another spin, in VASP, in the small cell (72 atoms): 167 s on 16 vCPUs (AMD EPYC)."]}